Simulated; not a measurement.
{"reaction": "MoO2Br2 + N2H4 → MoO(NH2NH)(OH)Br2", "what": "Addition in the gas: the H–NH2NH bond of N2H4 adds across Mo=O, with NH2NH going to Mo.", "about": "One reaction of two uncharged molecules in the gas. The first is a precursor for atomic layer or chemical vapour deposition, a fragment of one or the product of its earlier exchanges, and the other a co-reactant, etchant, by-product or radical that it may meet. Such reactions run where doses overlap, and are only analogues of those on a surface. The reaction was listed by rule, so the same pair may react faster in another way, and its molecules may never have been made. Each is taken as a monomer, though some, such as BH3 and many of Al's, dimerise. Formulas show which atoms are joined, and no multiple bonds.", "method": {"program": "PySCF 2.15.1, in Gaussian basis sets with density fitting. Elements beyond Kr have scalar-relativistic core potentials, and lighter ones no relativity.", "search": "The learned potential OrbMol-v2 searched each molecule's shapes, conformers and spins. It sought the path from random guesses with the bonds half made, and by drawing the free molecules together, and followed each saddle down on both sides. Isomers of one complex are taken to interconvert freely.", "structures": "The lowest few forms of each molecule and the lowest path's saddles were relaxed in ωB97X-D3(BJ), in def2-TZVP with def2-SVP on C and H. So were that path's intermediates, and the reactants' complex and the deepest one where the potential binds them by over 34 kJ/mol, in one whole spin. That functional also gave the harmonic vibrations (by finite differences), the dipoles, the Mayer bond orders and the Hirshfeld charges, whose free atoms are spherical, spin-restricted Hartree–Fock ones.", "energies": "Single points on those structures in def2-TZVPD, with no counterpoise correction. ωB97M-V is the main method, and each molecule has the spin that is lowest in it. Open shells are unrestricted, and so is a singlet saddle, pair's complex or molecule with a partly filled d shell, where ωB97X-D3(BJ) finds that lower. Those states were tested for stability only in that functional, from which the others start. The d⁰ molecules of Cr, Ru and Os were tested too, unless a doubt says otherwise, but are taken as open shells only where all four functionals prefer that by 8 kJ/mol or more, since exact exchange favours it. Other singlet molecules are restricted and untested. r²SCAN has no exact exchange, and usually puts barriers too low. Spin–orbit coupling is left out, but for the levels of free O, OH and halogen atoms, which are from separate first-order PBE0 runs in our DFT code.", "CCSD(T)": "On restricted Hartree–Fock orbitals with a frozen core, in def2-TZVPP, plus MP2's change on going to def2-QZVPP. It isn't extrapolated to a complete basis. Transition metals' outer s and p shells, and the d shells of Ga to Br and In to I, are correlated in these valence bases with no counterpoise correction, which overbinds their saddles and complexes (by up to 26 kJ/mol, or 39%, in a few tests in MP2).", "thermal_terms": "Ideal gases at 1 bar, of rigid rotors with unscaled harmonic vibrations, each in one conformer. The entropy of modes under about 100 cm⁻¹ is damped by Grimme's formula. All the methods share these terms.", "rates": "Transition-state theory from the free reactants over each saddle, with Eckart's tunnelling. That is in series with their meeting, as hard spheres 5 Å across, and with the products' parting, by detailed balance with such a meeting (or for a single product, with its falling apart at kT/h). They're forward rates, in the limit of high pressure, with any complex in a steady state. An error of 10 kJ/mol changes one eightfold at 300 °C. The shared entropies' error can be tenfold too, and isn't in the spread."}, "known_errors": ["Against measurements on small molecules, ωB97M-V missed three of our five marks. Its reaction enthalpies are off by 7 kJ/mol on average (8%) in 27 cases with no transition metal, which passed, and by 20 (24%) in 14 with one, which missed. Its 16 rates of abstraction are off threefold on average, which passed. Its 12 other rates are off twentyfold, and their changes between like cases by 106%, which missed. The worst are its only two of transition metals: Ti(NMe2)4 with NH3 is ten million times too slow, for no known reason, and Fe(CO)4 with H2, which changes spin, 20,000 times too fast. Its 20 activation energies are off by 7 kJ/mol (42%), which missed. In that order CCSD(T), which lacks that Ti case, is off by 6%, 16%, elevenfold, eightfold and 21%. Four more cases have no calculated rate. Nearly all the rates are of silanes and germanes, and none is of Mo, W, Ru, Rh or Ir, nor of an exchange between centres, a silylation, an addition to an oxo or a transfer of O.", "In 47 random cases with a rate, most of them small, a separate search from other random starts gave one over ten times higher in 1 (2%), by 300,000 times, and over ten times lower in 2.", "DFT refines only the potential's lowest saddle for a stage, unless that fails. "], "molecules": {"MoO2Br2": {"spin": "singlet", "charges_e": ["Mo +0.83"], "dipole_D": 1.25, "symmetry_number": 2}, "N2H4": {"spin": "singlet", "reacting_bonds": ["H–N 1.02 Å, order 0.99"], "dipole_D": 2.04, "symmetry_number": 2}, "MoO(NH2NH)(OH)Br2": {"spin": "singlet", "reacting_bonds": ["Mo–N 1.96 Å, order 1.02; summed over that group's 2 donor atoms, 1.53", "H–O 0.97 Å, order 0.93"], "charges_e": ["Mo +0.78"], "dipole_D": 5.58, "symmetry_number": 1}}, "the_parted_bond_in_the_product": "H–N 4.06 Å, order 0.00", "reaction_enthalpy_at_298_K_kJ_mol": {"ωB97M-V": -46.7, "PW6B95-D3(BJ)": -48.0, "PBE0-D3(BJ)": -51.9, "r²SCAN-D4": -50.3, "CCSD(T)": -38.5, "range": "13.4 kJ/mol, 28% of their mean size", "signs": "agree"}, "of_which_zero_point_kJ_mol": 5.8, "reaction_entropy_at_298_K_J_mol_K": -175.7, "ωB97M-V_reaction_free_energy_at_1_bar_kJ_mol": {"100 °C": 18.9, "200 °C": 36.3, "300 °C": 53.3, "400 °C": 70.0}, "paths": [{"whole_spin": "singlet", "tries": 240, "path": "The lowest found. A lower one may exist.", "stages": [{"saddle_between": "the reactants' complex and the product, by descents in DFT", "imaginary_mode_cm-1": "1529i", "enthalpy_over_the_free_reactants_at_298_K_kJ_mol": {"ωB97M-V": 59.7, "PW6B95-D3(BJ)": 53.6, "PBE0-D3(BJ)": 46.1, "r²SCAN-D4": 38.7, "CCSD(T)": 60.1, "range": "21.4 kJ/mol, 41% of their mean size", "signs": "agree"}, "of_which_zero_point_kJ_mol": -4.3, "entropy_at_298_K_J_mol_K": -180.8, "parting": ["H–N 1.32 Å, order 0.37"], "forming": ["Mo–N 2.15 Å, order 0.69; summed over that group's 2 donor atoms, 0.99", "H–O 1.18 Å, order 0.54"], "charge_on_the_first_reactants_atoms_e": -0.21, "structure_Å": "Mo 0.00 0.00 0.00; Br -1.02 1.79 -1.23; Br -0.48 -1.90 -1.58; O 1.17 0.77 1.11; O -1.19 -0.49 1.04; N 1.89 0.00 -1.45; H 1.74 -0.53 -2.30; H 2.65 0.66 -1.52; N 1.97 -0.81 -0.29; H 2.18 -1.78 -0.49; H 2.02 0.06 0.70"}], "lowest_complexes_found": [{"what": "the reactants' complex", "enthalpy_over_the_free_reactants_at_298_K_kJ_mol": {"ωB97M-V": -80.6, "PW6B95-D3(BJ)": -76.7, "PBE0-D3(BJ)": -81.6, "r²SCAN-D4": -84.6, "range": "7.9 kJ/mol, 10% of their mean size", "signs": "agree"}, "entropy_at_298_K_J_mol_K": -166.7, "parting": ["H–N 1.02 Å, order 0.98"], "forming": ["Mo–N 2.26 Å, order 0.49; summed over that group's 2 donor atoms, 0.53", "H–O 2.53 Å, order 0.00"], "charge_on_the_first_reactants_atoms_e": -0.28}]}], "rates": {"°C": [100, 200, 300, 400], "log10_rate_constant_cm3_per_molecule_and_s": {"ωB97M-V": [-23.4, -21.8, -20.6, -19.8], "PW6B95-D3(BJ)": [-22.6, -21.1, -20.1, -19.3], "PBE0-D3(BJ)": [-21.5, -20.3, -19.4, -18.7], "r²SCAN-D4": [-20.5, -19.5, -18.7, -18.1], "CCSD(T)": [-23.5, -21.8, -20.7, -19.8], "range": [3.0, 2.3, 2.0, 1.7]}, "ωB97M-V_log10_chance_per_collision": [-14.0, -12.5, -11.3, -10.5], "ωB97M-V_limited_at_300_°C_by": "a saddle", "ωB97M-V_tunnelling_factor_at_the_highest_saddle": [6.3, 2.8, 2.0, 1.6]}, "doubts": ["A single product has to lose its energy in collisions, so at a reactor's low pressure the rate can be far lower, or the product may fall apart in another way."], "run_times": ["search over shapes, conformers and spins, with the learned potential OrbMol-v2, 3 runs (5 to 11 atoms): 16 to 49 s each on 4 vCPUs (AMD EPYC).", "ωB97X-D3(BJ) relaxations and vibrations, and single points in four functionals, in PySCF, 2 runs (5 to 11 atoms): 280 to 2,033 s each on 8 vCPUs (AMD EPYC).", "ωB97X-D3(BJ) relaxations and vibrations, and single points in four functionals, in PySCF (6 atoms): 35 s on 4 vCPUs (AMD EPYC).", "search for a reaction's path, with the learned potential OrbMol-v2, 2 runs (11 atoms): 266 to 423 s each on 16 vCPUs (AMD EPYC).", "ωB97X-D3(BJ) saddle search and vibrations, and single points in four functionals, in PySCF (11 atoms): 2,177 s on 8 vCPUs (Intel Xeon).", "ωB97X-D3(BJ) relaxation of a complex, its vibrations, and single points in four functionals, in PySCF (11 atoms): 1,027 s on 8 vCPUs (AMD EPYC).", "CCSD(T) in a triple-zeta basis, and MP2 in that and a quadruple-zeta one, in PySCF, 2 runs (11 atoms): 2,716 to 3,030 s each on 32 vCPUs (AMD EPYC).", "CCSD(T) in a triple-zeta basis, and MP2 in that and a quadruple-zeta one, in PySCF (5 atoms): 796 s on 8 vCPUs (AMD EPYC).", "CCSD(T) in a triple-zeta basis, and MP2 in that and a quadruple-zeta one, in PySCF (6 atoms): 22 s on 4 vCPUs (AMD EPYC)."]}